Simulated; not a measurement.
{"reaction": "CoCp(CO)2 + N2H4 → Co(NH2NH)(CO)2 + CpH", "what": "Protolysis in the gas: the NH2NH of N2H4 takes the place of Cp on Co, and that leaves with its H.", "abbreviations": {"CpH": "cyclopentadiene, C5H6", "Cp": "cyclopentadienyl, C5H5"}, "about": "One reaction of two uncharged molecules in the gas. The first is a precursor for atomic layer or chemical vapour deposition, a fragment of one or the product of its earlier exchanges, and the other a co-reactant, etchant, by-product or radical that it may meet. Such reactions run where doses overlap, and are only analogues of those on a surface. The reaction was listed by rule, so the same pair may react faster in another way, and its molecules may never have been made. Each is taken as a monomer, though some, such as BH3 and many of Al's, dimerise. Formulas show which atoms are joined, and no multiple bonds.", "method": {"program": "PySCF 2.15.1, in Gaussian basis sets with density fitting. Elements beyond Kr have scalar-relativistic core potentials, and lighter ones no relativity.", "search": "The learned potential OrbMol-v2 searched each molecule's shapes, conformers and spins. It sought the path from random guesses with the bonds half made, and by drawing the free molecules together, and followed each saddle down on both sides. Isomers of one complex are taken to interconvert freely.", "structures": "The lowest few forms of each molecule and the lowest path's saddles were relaxed in ωB97X-D3(BJ), in def2-TZVP with def2-SVP on C and H. So were that path's intermediates, and the reactants' complex and the deepest one where the potential binds them by over 34 kJ/mol, in one whole spin. That functional also gave the harmonic vibrations (by finite differences), the dipoles, the Mayer bond orders and the Hirshfeld charges, whose free atoms are spherical, spin-restricted Hartree–Fock ones.", "energies": "Single points on those structures in def2-TZVPD, with no counterpoise correction. ωB97M-V is the main method, and each molecule has the spin that is lowest in it. Open shells are unrestricted, and so is a singlet saddle, pair's complex or molecule with a partly filled d shell, where ωB97X-D3(BJ) finds that lower. Those states were tested for stability only in that functional, from which the others start. The d⁰ molecules of Cr, Ru and Os were tested too, unless a doubt says otherwise, but are taken as open shells only where all four functionals prefer that by 8 kJ/mol or more, since exact exchange favours it. Other singlet molecules are restricted and untested. r²SCAN has no exact exchange, and usually puts barriers too low. Spin–orbit coupling is left out, but for the levels of free O, OH and halogen atoms, which are from separate first-order PBE0 runs in our DFT code.", "CCSD(T)": "On restricted Hartree–Fock orbitals with a frozen core, in def2-TZVPP, plus MP2's change on going to def2-QZVPP. It isn't extrapolated to a complete basis. Transition metals' outer s and p shells, and the d shells of Ga to Br and In to I, are correlated in these valence bases with no counterpoise correction, which overbinds their saddles and complexes (by up to 26 kJ/mol, or 39%, in a few tests in MP2).", "thermal_terms": "Ideal gases at 1 bar, of rigid rotors with unscaled harmonic vibrations, each in one conformer. The entropy of modes under about 100 cm⁻¹ is damped by Grimme's formula. All the methods share these terms.", "rates": "Transition-state theory from the free reactants over each saddle, with Eckart's tunnelling. That is in series with their meeting, as hard spheres 5 Å across, and with the products' parting, by detailed balance with such a meeting (or for a single product, with its falling apart at kT/h). They're forward rates, in the limit of high pressure, with any complex in a steady state. An error of 10 kJ/mol changes one eightfold at 300 °C. The shared entropies' error can be tenfold too, and isn't in the spread."}, "known_errors": ["Against measurements on small molecules, ωB97M-V missed three of our five marks. Its reaction enthalpies are off by 7 kJ/mol on average (8%) in 27 cases with no transition metal, which passed, and by 20 (24%) in 14 with one, which missed. Its 16 rates of abstraction are off threefold on average, which passed. Its 12 other rates are off twentyfold, and their changes between like cases by 106%, which missed. The worst are its only two of transition metals: Ti(NMe2)4 with NH3 is ten million times too slow, for no known reason, and Fe(CO)4 with H2, which changes spin, 20,000 times too fast. Its 20 activation energies are off by 7 kJ/mol (42%), which missed. In that order CCSD(T), which lacks that Ti case, is off by 6%, 16%, elevenfold, eightfold and 21%. Four more cases have no calculated rate. Nearly all the rates are of silanes and germanes, and none is of Mo, W, Ru, Rh or Ir, nor of an exchange between centres, a silylation, an addition to an oxo or a transfer of O.", "In 47 random cases with a rate, most of them small, a separate search from other random starts gave one over ten times higher in 1 (2%), by 300,000 times, and over ten times lower in 2.", "DFT refines only the potential's lowest saddle for a stage, unless that fails. "], "molecules": {"CoCp(CO)2": {"spin": "singlet", "reacting_bonds": ["Co–C 2.06 Å, order 0.51; summed over that group's 5 donor atoms, 2.08"], "charges_e": ["Co -0.00"], "dipole_D": 2.05, "symmetry_number": 1}, "N2H4": {"spin": "singlet", "reacting_bonds": ["H–N 1.02 Å, order 0.99"], "dipole_D": 2.04, "symmetry_number": 2}, "Co(NH2NH)(CO)2": {"spin": "singlet", "reacting_bonds": ["Co–N 1.85 Å, order 0.80; summed over that group's 2 donor atoms, 1.31"], "charges_e": ["Co -0.01"], "dipole_D": 3.89, "symmetry_number": 1}, "CpH": {"spin": "singlet", "reacting_bonds": ["H–C 1.11 Å, order 0.92"], "dipole_D": 0.49, "symmetry_number": 2}}, "reaction_enthalpy_at_298_K_kJ_mol": {"ωB97M-V": 111.9, "PW6B95-D3(BJ)": 112.8, "PBE0-D3(BJ)": 108.4, "r²SCAN-D4": 100.9, "CCSD(T)": 121.5, "range": "20.6 kJ/mol, 19% of their mean size", "signs": "agree"}, "of_which_zero_point_kJ_mol": -3.3, "reaction_entropy_at_298_K_J_mol_K": 9.3, "ωB97M-V_reaction_free_energy_at_1_bar_kJ_mol": {"100 °C": 108.3, "200 °C": 107.1, "300 °C": 105.8, "400 °C": 104.5}, "paths": [{"whole_spin": "singlet", "tries": 232, "path": "The lowest found. A lower one may exist.", "stages": [{"saddle_between": "the reactants' complex and the products' complex, by descents on the potential, whose saddle is like this one", "imaginary_mode_cm-1": "1391i", "enthalpy_over_the_free_reactants_at_298_K_kJ_mol": {"ωB97M-V": 156.8, "PW6B95-D3(BJ)": 154.6, "PBE0-D3(BJ)": 132.9, "r²SCAN-D4": 128.3, "range": "28.5 kJ/mol, 20% of their mean size", "signs": "agree"}, "of_which_zero_point_kJ_mol": -11.8, "entropy_at_298_K_J_mol_K": -163.4, "parting": ["Co–C 4.15 Å, order 0.00", "H–N 1.27 Å, order 0.41"], "forming": ["Co–N 1.87 Å, order 0.60; summed over that group's 2 donor atoms, 1.15", "H–C 1.46 Å, order 0.51"], "charge_on_the_first_reactants_atoms_e": -0.33, "structure_Å": "Co 0.00 0.00 0.00; C 0.44 4.25 2.77; H 1.27 4.54 3.42; C -0.68 3.44 3.16; H -0.84 3.02 4.16; C -1.51 3.27 2.06; H -2.46 2.74 2.04; C -0.90 3.95 0.93; H -1.47 4.29 0.05; C 0.28 4.60 1.44; H 0.96 5.23 0.85; C -0.35 -0.35 -1.70; O -0.56 -0.55 -2.80; C -0.38 -1.62 0.62; O -0.61 -2.65 1.04; N 0.58 1.15 1.39; H -0.08 1.62 2.03; H 1.51 1.10 1.81; N 0.54 1.79 0.13; H -0.18 2.82 0.35; H 1.47 2.05 -0.18"}]}], "rates": {"°C": [100, 200, 300, 400], "log10_rate_constant_cm3_per_molecule_and_s": {"ωB97M-V": [-36.4, -31.9, -28.9, -26.7], "PW6B95-D3(BJ)": [-36.1, -31.6, -28.7, -26.6], "PBE0-D3(BJ)": [-33.1, -29.3, -26.7, -24.9], "r²SCAN-D4": [-32.5, -28.8, -26.3, -24.5], "range": [3.9, 3.1, 2.6, 2.2]}, "ωB97M-V_log10_chance_per_collision": [-27.0, -22.6, -19.6, -17.5], "ωB97M-V_limited_at_300_°C_by": "a saddle", "ωB97M-V_tunnelling_factor_at_the_highest_saddle": [4.0, 2.3, 1.7, 1.5]}, "doubts": ["Some of these results are doubtful; see the notes after them."], "notes_on_the_results": {"doubts": ["CCSD(T) is unsure for Co(NH2NH)(CO)2, whose T1 diagnostic is 0.053."]}, "run_times": ["search over shapes, conformers and spins, with the learned potential OrbMol-v2, 4 runs (6 to 15 atoms): 16 to 104 s each on 4 vCPUs (AMD EPYC, Intel Xeon).", "ωB97X-D3(BJ) relaxations and vibrations, and single points in four functionals, in PySCF, 2 runs (10 to 15 atoms): 1,794 to 2,814 s each on 8 vCPUs (AMD EPYC).", "ωB97X-D3(BJ) relaxations and vibrations, and single points in four functionals, in PySCF, 2 runs (6 to 11 atoms): 35 to 154 s each on 4 vCPUs (AMD EPYC).", "search for a reaction's path, with the learned potential OrbMol-v2, 3 runs (21 atoms): 791 to 1,012 s each on 16 vCPUs (AMD EPYC).", "ωB97X-D3(BJ) saddle search and vibrations, and single points in four functionals, in PySCF (21 atoms): 1,491 s on 16 vCPUs (AMD EPYC).", "CCSD(T) in a triple-zeta basis, and MP2 in that and a quadruple-zeta one, in PySCF (15 atoms): 3,223 s on 32 vCPUs (AMD EPYC).", "CCSD(T) in a triple-zeta basis, and MP2 in that and a quadruple-zeta one, in PySCF (6 atoms): 22 s on 4 vCPUs (AMD EPYC).", "CCSD(T) in a triple-zeta basis, and MP2 in that and a quadruple-zeta one, in PySCF (10 atoms): 1,631 s on 16 vCPUs (AMD EPYC).", "CCSD(T) in a triple-zeta basis, and MP2 in that and a quadruple-zeta one, in PySCF (11 atoms): 295 s on 8 vCPUs (AMD EPYC)."]}